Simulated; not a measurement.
{"property": "how strain changes a point defect's energies", "host": "zinc-blende GaAs", "formula": "GaAs", "defect": "a vacancy of Ga paired with an interstitial H", "symbol": "v_Ga–H_i", "method": "Plane-wave PAW DFT, in a supercell of 256 sites with one k-point away from Γ, Gaussian smearing of 0.01 eV and no symmetry, at 0 K and without vibrations, dispersion or spin–orbit coupling. Each charge starts from its own lowest site, structure and spin, which a search of many sites, rebonded shapes and random moves had found in r²SCAN and HSE06, without strain and with an older build. Other low shapes or spins were tried again here, and any that came lower was taken. HSE06 relaxed the atoms to 0.005 eV/Å without strain, and to 0.01 at each strain of the series. DD-r²SCAN and r²SCAN each moved the atoms again, without strain. Each method has its own lattice and elastic constants, and its cutoff's middle is 510 eV in HSE06, 570 eV in DD-r²SCAN and 570 eV in r²SCAN. DD-r²SCAN is a dielectric-dependent global hybrid on r²SCAN, whose 8.6% of exact exchange is the inverse of r²SCAN's optical permittivity. G₀W₀ gives only the slope of the host's gap, on r²SCAN's orbitals and lattice and among 6×6×6 k-points, and warned that its gap or screening isn't converged. Each relaxed cell was searched for lower electronic states, with an open shell's net spin held. A strained one starts from the unstrained structure and magnetic order, so another form may come lower under strain. Dipoles come from the stress less the perfect supercell's, averaged over the defect's own symmetry. Charged formation energies have Kumagai and Oba's correction, with r²SCAN's static permittivity and its slope in the strain. Their dipoles take the band edge's own slope, in place of the program's estimated offset.", "known_error": "Against measurements, and as a share of their mean size, HSE06 missed the volumes of 12 dopants in Si, Ge, GaAs and diamond by 20% on average, the pressure shifts of 16 levels in Si, Ge, GaAs and InP by 19%, and the traceless dipoles of 6 defects in Si and diamond by 26%, with every clear sign right. Most of those levels' shifts are largely the band's own. No other host was checked, and so no oxide or nitride.", "definitions": "Strain and stress are positive in tension. The conventional cell's a lies along x and its b in the plane of x and y, and tensors are listed as xx, yy, zz, yz, xz and xy. The elastic dipole is minus the formation energy's slope in the strain, with the atoms' chemical potentials fixed. The relaxation volume is that energy's slope in the pressure, where 1 Å³ is 6.24 meV/GPa. It's the crystal's change of volume at a fixed number of sites. An atom's listed neighbours are only its nearest, and may leave out bonds that are over about a tenth longer. So these volumes and the series leave out the new site that a vacancy's atom may take elsewhere, which its formation volume and enthalpy would include. A charged defect's values depend on where its electrons go, and have the Fermi level tied to the valence band's top unless they name the conduction band. Where a strain splits either edge, dipoles and slopes take its mean, while the series takes the highest valence state and the lowest conduction one. Under biaxial strain the crystal is a film on the named plane with a free face, and under uniaxial stress a bar along the named direction with free sides, both by linear elasticity. Slopes are for the printed orientation under each equivalent plane or direction. The series takes at each sign the one that lowers the energy most, as if the defect could turn. Each charge is oriented and turned by itself, so the difference of two charges' printed slopes needn't be a level's.", "notes": ["At the charge 0: Another spin lay close in the search, so the spin is uncertain."], "host_crystal": {"space_group": "F-43m", "a_b_c_Å": {"HSE06": [5.683, 5.683, 5.683], "DD-r²SCAN": [5.658, 5.658, 5.658], "r²SCAN": [5.668, 5.668, 5.668]}, "volume_per_atom_Å3": {"HSE06": 22.95, "DD-r²SCAN": 22.64, "r²SCAN": 22.76}, "bulk_modulus_GPa": {"HSE06": 72, "DD-r²SCAN": 75, "r²SCAN": 72}, "elastic_constants_in_HSE06_GPa": {"C11": 117, "C12": 50, "C44": 60}, "band_gap_eV": {"HSE06": 1.29, "DD-r²SCAN": 1.4, "r²SCAN": 0.96}, "gap_under_pressure_meV_per_GPa": {"HSE06": 118.0, "DD-r²SCAN": 113.3, "r²SCAN": 110.7, "G₀W₀": 123.9}, "dipole_to_add_per_unit_charge_for_the_conduction_band_in_HSE06_eV": [8.5, 8.5, 8.5, 0.0, 0.0, 0.0]}, "states": [{"charge": 0, "net_spin_μB": 2, "structure_in_HSE06": {"point_group_within_0.04_Å": "3m", "in_words": "One H lies between the sites, with 1 As at 1.51 Å. A site of Ga, which in the perfect crystal has 4 neighbours at a mean 2.46 Å, is empty, with 3 As at 2.32 Å and 1 As at 2.66 Å from its middle. The largest moments, in μB, are 0.35 on As, 0.35 on As and 0.35 on As.", "nearest_atoms_Å": ["H -0.33 0.33 0.33", "As -1.20 1.20 1.20", "As 1.69 0.97 -1.69", "As 1.69 -1.69 0.97", "As -0.97 -1.69 -1.69"]}, "Bader_charges_and_volumes_in_HSE06": "H -0.20 e and 7.6 Å³; the perfect host's As -0.81 e and 29.4 Å³; the perfect host's Ga +0.81 e and 16.5 Å³", "elastic_dipole_eV": {"HSE06": [-2.2, -2.2, -2.2, 1.7, -1.7, -1.7], "DD-r²SCAN": [-2.4, -2.4, -2.4, 1.7, -1.7, -1.7], "r²SCAN": [-2.8, -2.8, -2.8, 1.6, -1.6, -1.6]}, "relaxation_volume_Å3": {"HSE06": -4.9, "DD-r²SCAN": -5.0, "r²SCAN": -6.1}, "slopes_of_the_formation_energy": {"meV_per_%_of_biaxial_strain": {"(0 0 1), (0 1 0), (1 0 0)": {"HSE06": 25, "DD-r²SCAN": 27, "r²SCAN": 32}}, "meV_per_%_of_strain_under_uniaxial_stress": {"[1 1 0], [0 1 -1], [1 0 1]": {"HSE06": 30, "DD-r²SCAN": 30, "r²SCAN": 32}, "[1 -1 0], [1 0 -1], [0 1 1]": {"HSE06": -5, "DD-r²SCAN": -4, "r²SCAN": -1}}}}, {"charge": -1, "net_spin_μB": 1, "structure_in_HSE06": {"point_group_within_0.04_Å": "m", "in_words": "One H lies between the sites, with 1 As at 1.51 Å. A site of Ga, which in the perfect crystal has 4 neighbours at a mean 2.46 Å, is empty, with 2 As at 2.20 Å, 1 As at 2.47 Å and 1 As at 2.65 Å from its middle. The largest moments, in μB, are 0.50 on As.", "nearest_atoms_Å": ["H 0.33 0.32 -0.33", "As 1.19 1.21 -1.20", "As -1.64 -1.56 -0.92", "As 0.92 -1.56 1.64", "As -1.77 1.08 1.77"]}, "Bader_charges_and_volumes_in_HSE06": "H -0.18 e and 7.2 Å³", "elastic_dipole_eV": {"HSE06": [-2.2, -3.8, -2.2, -1.4, 1.5, 1.4], "DD-r²SCAN": [-2.4, -4.1, -2.4, -1.5, 1.7, 1.5], "r²SCAN": [-2.7, -4.7, -2.7, -1.6, 1.6, 1.6]}, "relaxation_volume_Å3": {"HSE06": -6.0, "DD-r²SCAN": -6.3, "r²SCAN": -7.5}, "relaxation_volume_with_the_Fermi_level_at_the_conduction_band_Å3": {"HSE06": -24.9, "DD-r²SCAN": -24.5, "r²SCAN": -25.3}, "slopes_of_the_formation_energy": {"meV_per_%_of_biaxial_strain": {"(0 0 1), (1 0 0)": {"HSE06": 42, "DD-r²SCAN": 45, "r²SCAN": 51}, "(0 1 0)": {"HSE06": 11, "DD-r²SCAN": 12, "r²SCAN": 14}}, "meV_per_%_of_strain_under_uniaxial_stress": {"[1 1 0], [0 1 -1]": {"HSE06": 6, "DD-r²SCAN": 7, "r²SCAN": 9}, "[1 -1 0], [0 1 1]": {"HSE06": 35, "DD-r²SCAN": 37, "r²SCAN": 41}, "[1 0 -1]": {"HSE06": 20, "DD-r²SCAN": 23, "r²SCAN": 23}, "[1 0 1]": {"HSE06": -10, "DD-r²SCAN": -11, "r²SCAN": -9}}}}, {"charge": -2, "net_spin_μB": 0, "structure_in_HSE06": {"point_group_within_0.04_Å": "3m", "in_words": "One H lies between the sites, with 1 As at 1.51 Å. A site of Ga, which in the perfect crystal has 4 neighbours at a mean 2.46 Å, is empty, with 3 As at 2.20 to 2.21 Å and 1 As at 2.64 Å from its middle.", "nearest_atoms_Å": ["H 0.33 -0.33 0.33", "As 1.20 -1.20 1.20", "As -1.60 -0.95 -1.60", "As 0.95 1.60 -1.60", "As -1.60 1.60 0.95"]}, "Bader_charges_and_volumes_in_HSE06": "H -0.16 e and 6.7 Å³", "elastic_dipole_eV": {"HSE06": [-3.5, -3.5, -3.5, 0.6, -0.6, 0.6], "DD-r²SCAN": [-3.6, -3.6, -3.6, 0.7, -0.7, 0.7], "r²SCAN": [-3.6, -3.6, -3.6, 0.7, -0.7, 0.7]}, "relaxation_volume_Å3": {"HSE06": -7.8, "DD-r²SCAN": -7.6, "r²SCAN": -8.0}, "relaxation_volume_with_the_Fermi_level_at_the_conduction_band_Å3": {"HSE06": -45.6, "DD-r²SCAN": -43.9, "r²SCAN": -43.5}, "slopes_of_the_formation_energy": {"meV_per_%_of_biaxial_strain": {"(0 0 1), (0 1 0), (1 0 0)": {"HSE06": 40, "DD-r²SCAN": 41, "r²SCAN": 41}}, "meV_per_%_of_strain_under_uniaxial_stress": {"[1 1 0], [1 0 -1], [0 1 1]": {"HSE06": 14, "DD-r²SCAN": 13, "r²SCAN": 13}, "[1 -1 0], [0 1 -1], [1 0 1]": {"HSE06": 26, "DD-r²SCAN": 27, "r²SCAN": 27}}}}], "levels": [{"transition": "(0/-1)", "above_the_valence_band_eV": {"HSE06": 0.24, "DD-r²SCAN": 0.26, "r²SCAN": 0.12}, "growth_of_its_distance_from_the_valence_band_meV_per_GPa": {"HSE06": -7, "DD-r²SCAN": -8, "r²SCAN": -9}, "growth_of_its_distance_from_the_conduction_band_meV_per_GPa": {"HSE06": 125, "DD-r²SCAN": 121, "r²SCAN": 120}}, {"transition": "(-1/-2)", "above_the_valence_band_eV": {"HSE06": 0.47, "DD-r²SCAN": 0.48, "r²SCAN": 0.32}, "growth_of_its_distance_from_the_valence_band_meV_per_GPa": {"HSE06": -11, "DD-r²SCAN": -8, "r²SCAN": -3}, "growth_of_its_distance_from_the_conduction_band_meV_per_GPa": {"HSE06": 129, "DD-r²SCAN": 121, "r²SCAN": 113}}], "agreement_of_the_methods": "Each of the defect's volumes and slopes has 3 methods. Of the 20 that aren't close to zero, they agree on every sign, and their range is a median 14% of the largest size. They agree on the order of the charges' volumes.", "series_in_HSE06": {"hydrostatic_pressure": {"volume_change_%": [-1.5, 0.0, 1.5], "pressure_GPa": [1.12, 0.0, -1.04], "band_gap_eV": [1.413, 1.285, 1.158], "charge_0": {"change_in_formation_energy_meV": [-42, 0, 25], "mean_distance_from_H_to_its_1_nearest_As_Å": [1.505, 1.506, 1.507], "mean_distance_from_an_empty_site_of_Ga_to_its_neighbours_Å": [2.363, 2.407, 2.449]}, "charge_-1": {"change_in_formation_energy_meV": [-50, 0, 32], "mean_distance_from_H_to_its_1_nearest_As_Å": [1.508, 1.509, 1.51], "mean_distance_from_an_empty_site_of_Ga_to_its_neighbours_Å": [2.337, 2.377, 2.418]}, "charge_-2": {"change_in_formation_energy_meV": [-62, 0, 46], "mean_distance_from_H_to_its_1_nearest_As_Å": [1.51, 1.51, 1.51], "mean_distance_from_an_empty_site_of_Ga_to_its_neighbours_Å": [2.283, 2.314, 2.345]}, "(0/-1)_above_the_valence_band_eV": [0.229, 0.238, 0.245], "(-1/-2)_above_the_valence_band_eV": [0.455, 0.467, 0.48]}, "biaxial_strain_on_(0 0 1)_unless_another_is_named": {"strain_%": [-2.0, -1.0, 0.0, 1.0, 2.0], "stress_GPa": [-2.67, -1.29, 0.0, 1.2, 2.32], "volume_change_per_unit_strain": 1.15, "band_gap_eV": [1.393, 1.343, 1.285, 1.115, 0.947], "rise_of_the_valence_top_beyond_its_mean_slope_meV": [83, 39, 0, 72, 139], "what_spin–orbit_coupling_would_add_to_that_rise_meV": [1, 0, 0, -30, -49], "charge_0": {"change_in_formation_energy_meV": [-127, -45, 0, 5, -21], "mean_distance_from_H_to_its_1_nearest_As_Å": [1.506, 1.506, 1.506, 1.508, 1.509], "mean_distance_from_an_empty_site_of_Ga_to_its_neighbours_Å": [2.35, 2.377, 2.407, 2.456, 2.499]}, "charge_-1": {"plane": ["(0 0 1)", "(0 0 1)", null, "(0 1 0)", "(0 1 0)"], "change_in_formation_energy_meV": [-260, -100, 0, -69, -151], "mean_distance_from_H_to_its_1_nearest_As_Å": [1.509, 1.508, 1.509, 1.51, 1.511], "mean_distance_from_an_empty_site_of_Ga_to_its_neighbours_Å": [2.291, 2.336, 2.377, 2.403, 2.437]}, "charge_-2": {"change_in_formation_energy_meV": [-284, -128, 0, -111, -231], "mean_distance_from_H_to_its_1_nearest_As_Å": [1.51, 1.51, 1.51, 1.511, 1.512], "mean_distance_from_an_empty_site_of_Ga_to_its_neighbours_Å": [2.269, 2.291, 2.314, 2.338, 2.364]}, "(0/-1)_above_the_valence_band_eV": [0.105, 0.182, 0.238, 0.163, 0.107], "(-1/-2)_above_the_valence_band_eV": [0.442, 0.438, 0.467, 0.425, 0.387]}, "uniaxial_stress_along_[1 1 0]_unless_another_is_named": {"strain_%": [-1.0, 0.0, 1.0], "stress_GPa": [-1.25, 0.0, 1.19], "volume_change_per_unit_strain": 0.56, "band_gap_eV": [1.271, 1.285, 1.201], "rise_of_the_valence_top_beyond_its_mean_slope_meV": [60, 0, 34], "what_spin–orbit_coupling_would_add_to_that_rise_meV": [-25, 0, -7], "charge_0": {"direction": ["[1 1 0]", null, "[1 -1 0]"], "change_in_formation_energy_meV": [-39, 0, -11], "mean_distance_from_H_to_its_1_nearest_As_Å": [1.506, 1.506, 1.507], "mean_distance_from_an_empty_site_of_Ga_to_its_neighbours_Å": [2.389, 2.407, 2.421]}, "charge_-1": {"direction": ["[1 -1 0]", null, "[1 0 1]"], "change_in_formation_energy_meV": [-107, 0, -47], "mean_distance_from_H_to_its_1_nearest_As_Å": [1.509, 1.509, 1.508], "mean_distance_from_an_empty_site_of_Ga_to_its_neighbours_Å": [2.35, 2.377, 2.39]}, "charge_-2": {"direction": ["[1 -1 0]", null, "[1 1 0]"], "change_in_formation_energy_meV": [-150, 0, -58], "mean_distance_from_H_to_its_1_nearest_As_Å": [1.51, 1.51, 1.51], "mean_distance_from_an_empty_site_of_Ga_to_its_neighbours_Å": [2.302, 2.314, 2.325]}, "(0/-1)_above_the_valence_band_eV": [0.169, 0.238, 0.202], "(-1/-2)_above_the_valence_band_eV": [0.424, 0.467, 0.455]}}, "run_times": ["r²SCAN relaxation and search for lower states of the perfect supercell, in the DFT code (256 atoms): 332 s on 32 vCPUs (AMD EPYC).", "r²SCAN relaxation, in the DFT code, 2 runs (256 atoms): 753 to 991 s each on 32 vCPUs (AMD EPYC 9755).", "HSE06 relaxation and search for lower states of the perfect supercell, in the DFT code (256 atoms): 126 s on one H200.", "HSE06 relaxation, in the DFT code, 2 runs (256 atoms): 60 to 75 s each on one H100.", "HSE06 relaxation and search for lower states, in the DFT code, 3 runs (256 atoms): 148 to 307 s each on one H100.", "HSE06 relaxations and searches for lower states under strain of the perfect supercell, in the DFT code, 2 runs (256 atoms): 252 to 480 s each on one H100.", "HSE06 relaxations and searches for lower states under strain of the perfect supercell, in the DFT code, 4 runs (256 atoms): 242 to 459 s each on one H200.", "HSE06 relaxations and searches for lower states under strain, in the DFT code, 3 runs (256 atoms): 1,097 to 1,176 s each on one H100.", "DD-r²SCAN relaxation and search for lower states of the perfect supercell, in the DFT code (256 atoms): 180 s on one H100.", "DD-r²SCAN relaxation and search for lower states, in the DFT code, 3 runs (256 atoms): 204 to 239 s each on one H100.", "r²SCAN relaxation and search for lower states, in the DFT code, 3 runs (256 atoms): 874 to 1,809 s each on 32 vCPUs (AMD EPYC 9755)."]}